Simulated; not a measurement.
{"formula": "BaTi3Bi4", "space_group": "Fmmm", "property": "Bader charges", "method": {"name": "r²SCAN+rVV10, with Bader's analysis of the density", "program": "our DFT code", "known_error": "In our tests on over 100 crystals, our DFT code's and VASP's mean charges of an element differed by 0.01 e in the median, and by about 0.3 e at most, in perchlorates, where our DFT code's match a calculation with all the electrons."}, "notes": ["Sites are numbered by element in the order of the structure's list, and are given only where an element's atoms differ by 0.05 e or more.", "A Bader charge is not an oxidation state: in a salt it's usually smaller, and in an alloy it also counts how the atoms share the space.", "Our own script averages the atoms' charges, and gives any maximum of the density on a bond between two like atoms of a non-metal or metalloid to those atoms.", "Electrons between the atoms, as in an electride, count as an atom's unless the density has a maximum there.", "The values leave out spin–orbit coupling."], "structure": {"cell": {"a": 6.041, "b": 10.419, "c": 26.507}, "sites": [["Ba", "8i", 0, 0, 0.1981], ["Ti", "8i", 0, 0, 0.4142], ["Ti", "16j", 0.25, 0.25, 0.087], ["Bi", "8h", 0, 0.3319, 0], ["Bi", "8i", 0, 0, 0.0652], ["Bi", "16m", 0, 0.165, 0.3273]], "relaxed_in": "r²SCAN+rVV10", "starting_structure": "a guess, made by putting other elements into another crystal's structure, and relaxing or resizing it with learned potentials"}, "values": {"mean_charges_e": {"Ba": 1.2, "Ti": 0.97, "Bi": -1.03}, "charges_of_unlike_sites_e": {"Bi1": -0.96, "Bi2": -0.97, "Bi3": -1.1}, "mean_basin_volumes_Å3": {"Ba": 28.1, "Ti": 13.3, "Bi": 35.1}}, "ground_state": {"method": "r²SCAN+rVV10", "program": "our DFT code", "energy_above_hull_meV_per_atom": 0, "magnetic_order": "none"}, "run_times": {"this_property": ["Our DFT code, r²SCAN+rVV10 single point with Bader charges (16 atoms, 243 k-points): 29 s on 16 vCPUs (AMD EPYC)."]}}